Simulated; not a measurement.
{"property": "nucleation of a metal on a surface: a small cluster, flat against heaped", "metal": "Rh", "atoms": 3, "substrate": "bare RuO₂(110)", "series": ["Rh clusters on bare RuO₂(110), by the number of atoms", "Clusters of 3 atoms on bare RuO₂(110), by the metal", "Clusters of 3 Rh atoms, by the substrate"], "slab": "The slab was cut from the bulk crystal, with 3 trilayers. The lowest is held at the bulk's places. Its cell has 108 atoms. This slab's lowest state is magnetic in r²SCAN+rVV10, and more weakly so in RPBE, which wasn't checked against a measurement.", "method": "Plane-wave PAW DFT, with a dipole correction, a 3×3 k-mesh and 0.15 eV of Gaussian smearing, from which the energies are extrapolated to none. PBEsol (cutoff 510 eV) chose the structures. r²SCAN+rVV10 (570 eV) and RPBE (510 eV) relaxed those again wherever they give a value, with no wider search. All are on r²SCAN+rVV10's lattice. In the DFT code each final energy had a search for lower electronic states with collinear spins, which doesn't try every magnetic order. There is no spin–orbit, zero-point or thermal term, and no vibrations were calculated. The free atom is in each method's lowest state, which needn't be the real atom's.", "search": "The learned potentials PET-MAD-S v1.6.0 and PET-OMat-S v1.0.0 (with D3) and a third one relaxed 370 random, grown and altered starts, and any that split or came within 4.3 Å of its periodic image was dropped. PBEsol at 450 eV on a 2×2 k-mesh shifted off Γ began to relax 17 of their low structures, and went on with 8, of which 4 had the full settings. A potential also chose some of the relaxations' steps, but every structure here ends on DFT's own forces (at most 0.06 eV/Å, or 0.08 in the other relaxed methods).", "definitions": "A cluster is heaped if an atom sits on top of others, or stands over 1.2 Å above one and clearly further from the slab, so an upright one counts. Any other is called flat, and can be tilted, puckered or even three-dimensional. Either may be a saddle. One under which a bond of the slab has parted counts apart, as reacted. Reactions, alloying and defects weren't searched for. But for their difference, the energies are of the lower of flat and heaped, and a positive binding is a gain.", "known_errors": "This method missed our own marks against measurements. In r²SCAN+rVV10, dimers' binding on metals had a median error of 47% (0.09 eV; always guessing the measured median gives 34%), too strong in 6 of 14, with the right sign in 10 of 11 changes over 0.1 eV. Lone atoms' binding, nearly all on metals, had a median error of 26% (0.53 eV; always guessing the measured median gives 15%), too strong in 21 of 26, with the right sign in 48 of 62 changes over 0.1 eV. Whether the flat cluster of six is the lower gave the observed wetting in 50 of 59 pairs, and wrongly said 'wets' in 9 and 'does not wet' in 0, while guessing that metals alone are wetted gets 50. No nitride, silica or passivated face was among these. A search of twice the effort from another seed, on 25 random pairs of this sort, ended over 0.1 eV lower for 8 of 129 structures and as much higher for 1 (by at most 1.2 eV, or 11% of that one's binding against free atoms). It found 6 forms that the first hadn't, and missed 3. With a denser mesh (and a metal one layer thicker) or a wider sheet, the binding per atom of 12 clusters of four against free atoms moved by at most 0.09 eV (2%). Heaped less flat moved by at most 0.11 eV (10% of its mean size), but for one case whose new search missed the lowest heap, by 2.0 eV.", "doubts": ["Some of these results are doubtful; see the notes after them."], "energies_eV": {"heaped less flat, for the whole cluster (positive if flat is lower)": {"PBEsol": 0.96, "r²SCAN+rVV10": 1.42, "RPBE": 0.72}, "binding per atom, against lone adatoms": {"PBEsol": 0.81, "r²SCAN+rVV10": 0.85, "RPBE": 0.79}, "binding of the last atom, against a lone adatom": {"PBEsol": 1.27, "r²SCAN+rVV10": 1.61, "RPBE": 1.47}, "energy per atom over the bulk metal": {"PBEsol": 1.89, "r²SCAN+rVV10": 1.69, "RPBE": 1.67}, "binding per atom, against free atoms": {"PBEsol": 4.79, "r²SCAN+rVV10": 4.09, "RPBE": 3.32}}, "agreement_on_the_sign": {"heaped less flat, for the whole cluster (positive if flat is lower)": "all 3 methods agree", "binding per atom, against lone adatoms": "all 3 methods agree"}, "changes_of_form": ["The methods' values for the flat cluster are of unlike magnetic states, whose atoms' moments sum to 0.1 μB in PBEsol, 3.6 μB in r²SCAN+rVV10 and 0.2 μB in RPBE."], "structures_in_PBEsol": {"surface_cell_ang": [[11.25, 0.0], [-4.16, 10.45]], "flat": {"shape": "planar", "raised_atoms": 0, "distances_between_neighbours_ang": [2.4, 2.5, 2.83], "each_atom's_nearest_in_the_slab_ang": ["O 2.00", "O 1.94, O 2.10", "O 1.96"], "heights_over_the_clean_slab's_highest_atom_but_H_ang": [0.95, 0.71, 0.98], "largest_move_of_a_slab_atom_but_H_ang": 0.38, "bader_charge_e": 1.04, "atoms'_Hirshfeld_moments_muB": [-0.1, 0.0, 0.0], "moment_of_the_cell_muB": 3.2, "work_function_eV": 4.83, "binding_within_the_cluster_lifted_off_and_frozen_eV": 7.32, "binding_of_that_frozen_cluster_to_the_slab_eV": 7.05, "distance_to_its_periodic_image_ang": 8.6, "atoms_from_its_middle_ang": ["Rh 0.77 -1.33 0.07", "Rh 0.55 1.48 -0.17", "Rh -1.32 -0.15 0.10"], "nearest_slab_atoms_ang": ["O 1.06 1.17 -2.02", "O -2.57 -1.36 -0.81", "O 0.03 -3.00 -0.74", "O 0.79 3.52 -0.64", "Ru 1.65 -0.72 -2.11", "Ru -0.98 1.02 -2.12", "O -0.33 -0.84 -2.40", "Ru 2.16 2.86 -1.99", "O 2.31 -2.58 -2.07", "O -2.93 0.96 -2.10", "O 3.43 1.96 -0.91", "Ru -1.38 -2.42 -2.03", "O -1.57 2.91 -1.98"]}, "heaped": {"shape": "planar", "raised_atoms": 1, "distances_between_neighbours_ang": [2.29, 2.29, 3.27], "each_atom's_nearest_in_the_slab_ang": ["Ru 3.52", "O 1.96, O 2.09", "O 1.95, O 2.11"], "heights_over_the_clean_slab's_highest_atom_but_H_ang": [2.32, 0.71, 0.72], "largest_move_of_a_slab_atom_but_H_ang": 0.21, "bader_charge_e": 0.92, "atoms'_Hirshfeld_moments_muB": [0.7, 0.3, 0.3], "moment_of_the_cell_muB": 4.8, "work_function_eV": 4.81, "binding_within_the_cluster_lifted_off_and_frozen_eV": 7.28, "binding_of_that_frozen_cluster_to_the_slab_eV": 6.13, "distance_to_its_periodic_image_ang": 8.5, "atoms_from_its_middle_ang": ["Rh 0.04 -0.06 1.07", "Rh 1.42 0.80 -0.54", "Rh -1.46 -0.74 -0.53"], "nearest_slab_atoms_ang": ["O -1.75 -2.60 -1.05", "O 1.70 2.67 -1.05", "O 1.98 0.12 -2.44", "O -2.04 -0.06 -2.44", "Ru -0.03 0.03 -2.44", "Ru 3.05 1.80 -2.37", "Ru -3.10 -1.74 -2.37", "O 4.33 0.90 -1.26", "O -4.39 -0.84 -1.26", "O 0.62 -1.86 -2.42", "O -0.68 1.92 -2.42", "Ru -0.51 -3.43 -2.34", "Ru 0.45 3.50 -2.34"]}}, "lone_adatom": {"binding_against_the_free_atom_eV": {"PBEsol": 3.98, "r²SCAN+rVV10": 3.25, "RPBE": 2.52}, "in_PBEsol": {"each_atom's_nearest_in_the_slab_ang": ["O 1.95, O 1.99"], "heights_over_the_clean_slab's_highest_atom_but_H_ang": [0.55], "largest_move_of_a_slab_atom_but_H_ang": 0.24, "bader_charge_e": 0.54, "atoms'_Hirshfeld_moments_muB": [0.0], "moment_of_the_cell_muB": 2.2, "work_function_eV": 5.0}}, "free_atom's_unpaired_electrons": {"PBEsol": 3.0, "r²SCAN+rVV10": 3.0, "RPBE": 3.0}, "bulk_metal_cohesive_energy_eV": {"PBEsol": 6.67, "r²SCAN+rVV10": 5.79, "RPBE": 4.99}, "clean_slab_in_PBEsol": {"work_function_eV": 5.39}, "other_runs": "Those of the lone adatom, the clean slab and the other references are in this pair's record of two atoms, and each smaller cluster's in its own.", "notes_on_the_results": {"doubts": ["Under the lone adatom, the slab's own moment changed by -4 μB in PBEsol.", "The lone adatom is only metastable. A separate search found one that stretches or opens a bond of the surface, and is more strongly bound by 0.24 eV in RPBE (9% of its binding).", "The clean slab is magnetic in PBEsol, r²SCAN+rVV10 and RPBE, which may be an artefact, and the energies there include whatever of that magnetism the metal quenches."]}, "run_times": ["relaxations with a learned potential, and not DFT, 4 runs (111 atoms): 1 to 17 s each on one shared H100.", "search for a cluster's structures on the learned potential PET-MAD-S v1.6.0 (111 atoms): 827 s on 8 vCPUs (AMD EPYC).", "search for a cluster's structures on the learned potential PET-OMat-S v1.0.0 (111 atoms): 563 s on 8 vCPUs (AMD EPYC).", "PBEsol points of a first look at a cluster, in the DFT code, 9 runs (111 atoms): 150 to 598 s each on 16 vCPUs (AMD EPYC, Intel Xeon).", "PBEsol points of a first look at a cluster (first steps chosen on PET-MAD-S v1.6.0, corrected to them), in the DFT code, 3 runs (111 atoms): 377 to 578 s each on 16 vCPUs (AMD EPYC, Intel Xeon).", "PBEsol points of a first look at a cluster (first steps chosen on PET-OMat-S v1.0.0, corrected to them), in the DFT code, 5 runs (111 atoms): 198 to 492 s each on 16 vCPUs (AMD EPYC, Intel Xeon).", "PBEsol points that relax a cluster (first steps chosen on PET-MAD-S v1.6.0, corrected to them), in the DFT code (111 atoms): 428 s on 16 vCPUs (Intel Xeon).", "PBEsol points that relax a cluster (first steps chosen on PET-OMat-S v1.0.0, corrected to them), in the DFT code, 2 runs (111 atoms): 252 to 269 s each on 16 vCPUs (AMD EPYC).", "PBEsol points that relax a cluster, in the DFT code, 3 runs (111 atoms): 224 to 329 s each on 16 vCPUs (AMD EPYC, Intel Xeon).", "PBEsol points that relax a cluster, with the search for lower states (first steps chosen on PET-OMat-S v1.0.0, corrected to them), in the DFT code, 2 runs (111 atoms): 885 to 938 s each on 32 vCPUs (AMD EPYC, Intel Xeon).", "PBEsol points that relax a cluster, with the search for lower states, in the DFT code (111 atoms): 644 s on 32 vCPUs (AMD EPYC).", "PBEsol points that relax a cluster, with the search for lower states (first steps chosen on PET-MAD-S v1.6.0, corrected to them), in the DFT code (111 atoms): 882 s on 32 vCPUs (Intel Xeon).", "r²SCAN+rVV10 points that relax a cluster, with the search for lower states (first steps chosen on PET-OMat-S v1.0.0, corrected to them), in the DFT code (111 atoms): 1,036 s on 32 vCPUs (AMD EPYC).", "RPBE points that relax a cluster, with the search for lower states (first steps chosen on PET-OMat-S v1.0.0, corrected to them), in the DFT code (111 atoms): 546 s on 32 vCPUs (AMD EPYC).", "PBEsol single points of a cluster lifted off its slab, with the search for lower states, in the DFT code, 2 runs (3 atoms): 24 to 73 s each on 8 vCPUs (AMD EPYC, Intel Xeon).", "r²SCAN+rVV10 points that relax a cluster, with the search for lower states, in the DFT code (111 atoms): 1,487 s on 32 vCPUs (Intel Xeon).", "RPBE points that relax a cluster, with the search for lower states, in the DFT code (111 atoms): 960 s on 32 vCPUs (AMD EPYC)."]}